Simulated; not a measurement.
{"formula": "FrRhF4", "space_group": "C2/c", "property": "Bader charges", "method": {"name": "r²SCAN, with Bader's analysis of the density", "program": "our DFT code", "known_error": "In our tests on over 100 crystals, our DFT code's and VASP's mean charges of an element differed by 0.01 e in the median, and by about 0.3 e at most, in perchlorates, where our DFT code's match a calculation with all the electrons."}, "notes": ["Sites are numbered by element in the order of the structure's list, and are given only where an element's atoms differ by 0.05 e or more.", "A Bader charge is not an oxidation state: in a salt it's usually smaller, and in an alloy it also counts how the atoms share the space.", "Our own script averages the atoms' charges, and gives any maximum of the density on a bond between two like atoms of a non-metal or metalloid to those atoms.", "The values leave out spin–orbit coupling.", "The remaining notes are on the crystal's structure and ground state.", "Nearly all the compounds of Fr from which the hull is built are copies of like elements' compounds, so a missing competing phase is likelier than usual."], "caution": "The crystal's structure or ground state is in some doubt; see the notes after the results.", "values": {"mean_charges_e": {"Fr": 0.95, "Rh": 1.7, "F": -0.66}, "charges_of_unlike_sites_e": {"F1": -0.71, "F2": -0.62}, "mean_basin_volumes_Å3": {"Fr": 34.7, "Rh": 12.3, "F": 13.8}}, "structure": {"cell": {"a": 14.743, "b": 5.448, "c": 5.433, "beta": 110.68}, "sites": [["Fr", "4e", 0, 0.2394, 0.25], ["Rh", "4c", 0.25, 0.25, 0], ["F", "8f", 0.1083, 0.284, 0.8515], ["F", "8f", 0.2314, 0.0703, 0.3026]], "relaxed_in": "r²SCAN", "starting_structure": "a guess, made by putting other elements into another crystal's structure, with its cell estimated from like compounds, by learned potentials and a fit to DFT's volumes"}, "ground_state": {"method": "r²SCAN", "program": "our DFT code", "energy_above_hull_meV_per_atom": 4, "magnetic_order": "none"}, "notes_on_the_results": {"notes": ["The remaining notes are on the crystal's structure and ground state.", "The crystal's relaxation began in space group P-1 with 12 atoms in the primitive cell, and ended within 0.03 Å of the higher symmetry of space group C2/c.", "In our tests on compounds of Rh, Ir, Pd, Pt or Au with oxygen or a halogen, so narrow a gap in r²SCAN was typically 45 to 65% narrower than HSE06's, which may itself be too wide."]}, "run_times": {"this_property": ["Our DFT code, r²SCAN single point with Bader charges (12 atoms, 245 k-points): 45 s on 16 vCPUs (Intel Xeon)."]}}